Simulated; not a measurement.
{"formula": "RaSi(PO4)2", "space_group": "C2/m", "property": "effective masses", "method": {"name": "r²SCAN without spin–orbit coupling or phonons, as the bare bands' conductivity masses, averaged over each edge's carriers at 300 K", "program": "The DFT code and BoltzTraP2 26.3.1", "known_error": "In our tests against HSE06 with spin–orbit coupling, r²SCAN's mean masses were 8% off for the electrons of 12 semiconductors and 13% off for the holes of nine, which were mostly too light."}, "notes": ["A carrier's mass is the harmonic mean over directions.", "The distance to the next band is the least at one k-point, among the states within 0.1 eV of the edge.", "Coordinates of k are in the reciprocal axes of the conventional cell.", "The remaining notes are on the crystal's structure and ground state.", "Nearly all the compounds of Ra from which the hull is built are copies of like elements' compounds, so a missing competing phase is likelier than usual.", "The gap in r²SCAN is typically 20 to 30% too narrow, by our tests."], "values": {"electron_mass_mₑ": 0.49, "electron_masses_by_direction_mₑ": {"at 21° from c": 0.53, "across that direction": 0.47}, "electron_density_of_states_mass_mₑ": 0.48, "effective_density_of_conduction_states_at_300_K_per_cm3": 8.4e+18, "conduction_bottom_at": "Γ", "distance_to_the_next_conduction_band_eV": 1.86, "hole_mass_mₑ": 2.4, "hole_masses_by_direction_mₑ": {"along b": 1.0, "at 10° from [10−1]": 4.8, "at 10° from [101]": 14}, "hole_density_of_states_mass_mₑ": 3.7, "effective_density_of_valence_states_at_300_K_per_cm3": 1.8e+20, "valence_top_at": "zone-boundary point k = (0, 0, 0.5)", "distance_to_the_next_valence_band_eV": 0.26}, "structure": {"cell": {"a": 7.968, "b": 4.98, "c": 7.854, "beta": 94.72}, "sites": [["Ra", "2a", 0, 0, 0], ["Si", "2c", 0, 0, 0.5], ["P", "4i", 0.3652, 0, 0.6858], ["O", "4i", 0.2155, 0, 0.5535], ["O", "4i", 0.3222, 0, 0.8706], ["O", "8j", 0.0251, 0.2481, 0.3398]], "relaxed_in": "r²SCAN", "starting_structure": "a guess, made by putting other elements into another crystal's structure, with its cell estimated from like compounds, by learned potentials and a fit to DFT's volumes"}, "ground_state": {"method": "r²SCAN", "program": "dft", "energy_above_hull_meV_per_atom": 0, "magnetic_order": "none"}, "run_times": {"this_property": ["r²SCAN single point with band energies (12 atoms, 64 k-points, bands at 105 k-points): 37 s on 4 vCPUs (Intel Xeon).", "r²SCAN single point with band energies, 4 runs (12 atoms, 64 k-points): from 6 s (bands at 253 k-points) to 8 s (bands at 320 k-points) on 16 vCPUs (AMD EPYC), summing to 30 s.", "BoltzTraP2, band interpolation and Boltzmann transport (12 atoms, 3 bands, 606 irreducible k-points): 5 s on 4 vCPUs (Intel Xeon).", "Together these used 11 vCPU-minutes."]}}